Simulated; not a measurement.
{"material": "Pa-3 MgTe₂(110) on P2₁/c PrCuS₂(001)", "family": "junctions of semiconductors and insulators", "design": {"substrate": "PrCuS2", "film": "MgTe2", "fit": 1}, "method": "One abrupt interface between two stoichiometric slabs in vacuum, at 0 K, with the film strained to the substrate. Indices are on the axes of each space group's standard setting. Each crystal was relaxed beforehand in r²SCAN+rVV10 in VASP. The learned potential PET-MAD ranked its faces and endings, and with D3 chose the arrangement, and but for magnetic metals and some other magnets set the film's thinning and inner displacements and each slab's far face, which DFT holds as they are. r²SCAN+rVV10 in our DFT code (PAW, 480 eV, dipole correction) relaxed up to 6 Å on each side of the interface, and the same atoms of each slab alone, for up to three pairs of endings. The values are those of the pair with the highest work of separation less the cost of its two cuts, which is the potential's less what the bare slabs gain in DFT. Band edges are those of the unstrained bulk crystals in HSE06, plus any spin–orbit shift from r²SCAN in VASP, lined up by the atoms' potentials in each slab's middle, and followed to the interface along any field there.", "check_against_measurements": {"summary": "The valence offsets were compared with published measurements on 103 pairs, whatever face was measured, and the conduction offsets on 40, many of them derived from measured gaps. They were 0.91 and 0.93 eV off (root mean square). Half of the valence offsets were within 0.38 eV, but 19 missed by over 1 eV, and the worst by 3.9 eV. Sorted afterwards, those with a face that is said to be made neutral by a partly filled plane, or with a warning of a field, did no better than predicting no change, and those with a gap of over 6 eV were about 1.2 eV off. The work and the dipole are unchecked. About a fifth of the library was added after this comparison: most of its magnets, ordered alloys and semimetals, every crystal of over 24 atoms, and those with Pr, Nd or a noble gas.", "properties": {"valence offset": {"bar": "missed, with a mean error in a change of 0.92 eV, against a bar of 0.35 and 1.76 for predicting no change", "least_change_taken_as_resolved": "0.95 eV"}, "conduction offset": {"bar": "missed, with a mean error in a change of 0.70 eV, against a bar of 0.35 and 1.42 for predicting no change", "least_change_taken_as_resolved": "0.95 eV"}}}, "warnings": ["The 4f electrons of Pr are held in the core, as for a trivalent atom, by pslibrary's PAW files with an added f projector that was set by agreement with VASP.", "In real PrCuS₂, 4f levels can lie inside this gap, which may then be narrower, and neither code has them.", "Nothing tests how far the two crystals would react in time, or whether this interface could be grown. Other faces, endings or oxygen contents can give very different values."], "caution": "Some of these results are doubtful; see the notes after them.", "substrate": {"formula": "PrCuS2", "space_group": "P2_1/c", "lattice_lengths_A": [6.531, 7.22, 6.86], "face": "(001)", "cells_in_the_ending": 1, "outer_planes_before_relaxing": "S, Cu at 0.4 Å, PrS at 1.4 Å, PrS at 2.0 Å (the cut goes through a plane of S₂, and leaves it partly filled, with S)", "on_the_relaxed_bare_face": "each element's outermost atom lies at a depth of 0.0 Å for S, 1.3 Å for Pr and 1.4 Å for Cu", "hse06_gap_eV": 2.06, "r2scan_rvv10_gap_without_spin_orbit_coupling_eV": 1.37, "spin_orbit_coupling_included": true, "bare_ionisation_energy_eV": 5.7, "bare_electron_affinity_eV": 3.65}, "film": {"formula": "MgTe2", "space_group": "Pa-3", "lattice_lengths_A": [7.043, 7.043, 7.043], "face": "(110)", "cells_in_the_ending": 1, "outer_planes_before_relaxing": "Te, Mg₂Te₂ at 1.1 Å, Te₂ at 2.4 Å (the cut goes through a plane of Te₂, and leaves it partly filled, with Te)", "on_the_relaxed_bare_face": "each element's outermost atom lies at a depth of 0.0 Å for Te and 1.5 Å for Mg", "note": "The lattice lengths are the unstrained crystal's, and the bare levels the strained film's.", "hse06_gap_eV": 1.74, "r2scan_rvv10_gap_without_spin_orbit_coupling_eV": 1.33, "spin_orbit_coupling_included": true, "bare_ionisation_energy_eV": 5.4, "bare_electron_affinity_eV": 3.65}, "fit": "2 cells of MgTe₂(110) on 3 of PrCuS₂(001), with [001] along [010], in 141.5 Å² and 276 atoms; the film is strained by +2.5% and −1.6% in the plane and −0.2% along its normal", "values": {"valence_offset_eV": 0.06, "conduction_offset_eV": -0.26, "work_of_separation_J_per_m2": 0.96, "shortest_distance_across_A": 2.39, "interface_dipole_eV": -0.25, "alignment": "between types I and II, as the two valence edges are nearly level"}, "standard_errors": {}, "definitions": {"valence_offset_eV": "The film's valence edge less the substrate's.", "conduction_offset_eV": "The film's conduction edge less the substrate's.", "work_of_separation_J_per_m2": "The energy to part the interface into two relaxed slabs, with the film still strained.", "shortest_distance_across_A": "The shortest distance between an atom of the substrate and one of the film.", "interface_dipole_eV": "How far joining raises the film's levels against the substrate's, from where a common vacuum level puts them."}, "search": ["the learned potential PET-MAD, with D3's dispersion, relaxed 32 placings, and has a work of separation of 0.98 J/m² for this one", "PrCuS₂ ends, before relaxing and in one cell of its face, in S, Cu at 0.4 Å, PrS at 1.4 Å, PrS at 2.0 Å (the cut goes through a plane of S₂, and leaves it partly filled, with S)", "MgTe₂ ends, before relaxing and in one cell of its face, in Te, Mg₂Te₂ at 1.1 Å, Te₂ at 2.4 Å (the cut goes through a plane of Te₂, and leaves it partly filled, with Te)", "the potential has no spin, and was given La in place of Pr"], "other_endings": [], "bonding": "shortest distance across 2.39 Å (Mg–S, the film's atom first); contacts within 1.17 times their covalent radii and 0.7 Å of both atoms' shortest: Mg–S 2.8 per nm² at 2.39–2.63 Å, Te–Pr 5.7 per nm² at 3.23–3.72 Å", "structure": {"cell_A": [[0.0, 7.22, 0.0], [-19.594, 0.0, 0.0], [0.0, 0.0, 60.48]], "symbols": "S Cu Pr S S Pr Cu S S Cu Pr S S Pr Cu S S Cu Pr S S Pr Cu S S Cu Pr S S Pr Cu S S Cu Pr S S Pr Cu S S Cu Pr S S Pr Cu S S Cu Pr S S Pr Cu S S Cu Pr S S Pr Cu S S Cu Pr S S Pr Cu S S Cu Pr S S Pr Cu S S Cu Pr S S Pr Cu S S Cu Pr S S Pr Cu S S Cu Pr S S Pr Cu S S Cu Pr S S Pr Cu S S Cu Pr S S Pr Cu S S Cu Pr S S Pr Cu S S Cu Pr S S Pr Cu S S Cu Pr S S Pr Cu S S Cu Pr S S Pr Cu S S Cu Pr S S Pr Cu S S Cu Pr S S Pr Cu S Te Mg Mg Te Te Te Te Mg Mg Te Te Te Te Mg Mg Te Te Te Te Mg Mg Te Te Te Te Mg Mg Te Te Te Te Mg Mg Te Te Te Te Mg Mg Te Te Te Te Mg Mg Te Te Te Te Mg Mg Te Te Te Te Mg Mg Te Te Te Te Mg Mg Te Te Te Te Mg Mg Te Te Te Te Mg Mg Te Te Te Te Mg Mg Te Te Te Te Mg Mg Te Te Te Te Mg Mg Te Te Te Te Mg Mg Te Te Te Te Mg Mg Te Te Te", "substrate_atoms": 168, "positions_from_the_learned_potential_A": [[-10.43, 5.13, 6.87], [-12.07, 4.7, 8.41], [-11.13, 0.25, 8.21], [-7.2, 6.45, 8.48], [-12.8, 2.62, 8.65], [-8.72, 4.12, 8.85], [-7.41, 1.13, 9.97], [-9.63, 1.68, 10.12], [-10.8, 5.59, 10.31], [-13.06, 6.05, 10.69], [-11.67, 3.19, 11.61], [-7.75, 4.44, 11.84], [-6.65, 0.83, 12.19], [-9.25, 6.86, 12.34], [-7.88, 2.47, 13.3], [-10.11, 1.98, 13.69], [-11.27, 5.24, 13.7], [-6.97, 4.75, 14.09], [-12.13, 0.38, 15.04], [-8.21, 6.39, 15.23], [-7.11, 2.78, 15.57], [-9.73, 3.99, 15.75], [-8.35, 1.14, 16.7], [-10.59, 1.63, 17.09], [-11.74, 5.59, 17.1], [-7.45, 6.08, 17.49], [-12.6, 3.23, 18.44], [-8.69, 4.44, 18.62], [-7.59, 0.83, 18.96], [-10.21, 6.84, 19.15], [-8.83, 2.47, 20.1], [-11.06, 1.98, 20.48], [-12.22, 5.24, 20.5], [-7.92, 4.75, 20.88], [-6.54, 0.38, 21.84], [-9.16, 6.39, 22.02], [-8.06, 2.78, 22.36], [-10.68, 3.99, 22.54], [-9.3, 1.14, 23.5], [-11.54, 1.63, 23.88], [-12.69, 5.59, 23.9], [-8.39, 6.08, 24.28], [-7.0, 3.25, 25.29], [-9.61, 4.43, 25.38], [-8.47, 0.8, 25.71], [-11.12, 6.82, 25.96], [-9.71, 2.42, 26.83], [-11.95, 1.98, 27.32], [-6.61, 5.28, 27.46], [-8.82, 4.73, 27.57], [-7.5, 0.4, 28.84], [-9.96, 6.3, 28.78], [-8.91, 2.8, 29.0], [-11.49, 4.04, 29.52], [-10.62, 1.17, 29.15], [-12.34, 1.59, 30.61], [-3.9, 5.13, 6.87], [-5.54, 4.7, 8.41], [-4.6, 0.25, 8.21], [-0.67, 6.45, 8.48], [-6.27, 2.62, 8.65], [-2.19, 4.12, 8.85], [-0.88, 1.13, 9.97], [-3.1, 1.68, 10.12], [-4.27, 5.59, 10.31], [-6.53, 6.05, 10.69], [-5.14, 3.19, 11.61], [-1.22, 4.44, 11.84], [-0.12, 0.83, 12.19], [-2.72, 6.86, 12.34], [-1.35, 2.47, 13.3], [-3.58, 1.98, 13.69], [-4.74, 5.24, 13.7], [-0.44, 4.75, 14.09], [-5.59, 0.38, 15.04], [-1.68, 6.39, 15.23], [-0.58, 2.78, 15.57], [-3.2, 3.99, 15.75], [-1.82, 1.14, 16.7], [-4.06, 1.63, 17.09], [-5.21, 5.59, 17.1], [-0.92, 6.08, 17.49], [-6.07, 3.23, 18.44], [-2.16, 4.44, 18.62], [-1.06, 0.83, 18.96], [-3.67, 6.84, 19.15], [-2.3, 2.47, 20.1], [-4.53, 1.98, 20.48], [-5.69, 5.24, 20.5], [-1.39, 4.75, 20.88], [-0.01, 0.38, 21.84], [-2.63, 6.39, 22.02], [-1.53, 2.78, 22.36], [-4.15, 3.99, 22.54], [-2.77, 1.14, 23.5], [-5.0, 1.63, 23.88], [-6.16, 5.59, 23.9], [-1.86, 6.08, 24.28], [-0.48, 3.27, 25.27], [-3.1, 4.46, 25.42], [-2.02, 0.87, 25.75], [-4.66, 6.87, 25.94], [-3.26, 2.48, 26.93], [-5.51, 2.01, 27.44], [-0.09, 5.26, 27.58], [-2.31, 4.7, 27.66], [-1.1, 0.51, 28.63], [-3.61, 6.38, 28.62], [-2.59, 2.87, 29.2], [-5.2, 4.12, 29.63], [-4.24, 1.23, 29.29], [-5.8, 1.64, 31.07], [-16.97, 5.13, 6.87], [-18.6, 4.7, 8.41], [-17.66, 0.25, 8.21], [-13.73, 6.45, 8.48], [-19.33, 2.62, 8.65], [-15.26, 4.12, 8.85], [-13.94, 1.13, 9.97], [-16.16, 1.68, 10.12], [-17.33, 5.59, 10.31], [-19.59, 6.05, 10.69], [-18.2, 3.19, 11.61], [-14.28, 4.44, 11.84], [-13.18, 0.83, 12.19], [-15.78, 6.86, 12.34], [-14.41, 2.47, 13.3], [-16.64, 1.98, 13.69], [-17.8, 5.24, 13.7], [-13.5, 4.75, 14.09], [-18.66, 0.38, 15.04], [-14.74, 6.39, 15.23], [-13.65, 2.78, 15.57], [-16.26, 3.99, 15.75], [-14.89, 1.14, 16.7], [-17.12, 1.63, 17.09], [-18.28, 5.59, 17.1], [-13.98, 6.08, 17.49], [-19.13, 3.23, 18.44], [-15.22, 4.44, 18.62], [-14.12, 0.83, 18.96], [-16.74, 6.84, 19.15], [-15.36, 2.47, 20.1], [-17.59, 1.98, 20.48], [-18.75, 5.24, 20.5], [-14.45, 4.75, 20.88], [-13.07, 0.38, 21.84], [-15.69, 6.39, 22.02], [-14.59, 2.78, 22.36], [-17.21, 3.99, 22.54], [-15.83, 1.14, 23.5], [-18.07, 1.63, 23.88], [-19.22, 5.59, 23.9], [-14.93, 6.08, 24.28], [-13.52, 3.25, 25.28], [-16.14, 4.43, 25.38], [-15.05, 0.83, 25.73], [-17.67, 6.8, 25.99], [-16.3, 2.46, 26.86], [-18.56, 2.01, 27.3], [-13.08, 5.26, 27.46], [-15.29, 4.67, 27.6], [-14.1, 0.44, 28.67], [-16.53, 6.23, 28.71], [-15.58, 2.82, 29.1], [-18.12, 3.96, 29.66], [-17.19, 1.12, 29.02], [-18.83, 1.23, 30.56], [-13.2, 3.63, 53.61], [-17.93, 1.33, 52.02], [-13.09, 1.24, 52.08], [-16.98, 5.78, 52.47], [-9.3, 3.95, 52.56], [-13.06, 5.52, 51.55], [-15.47, 2.12, 50.99], [-10.64, 4.77, 50.06], [-15.6, 4.97, 50.01], [-11.75, 2.06, 49.8], [-9.61, 0.32, 49.91], [-15.59, 0.41, 48.77], [-18.02, 4.02, 48.6], [-13.14, 1.21, 47.47], [-18.04, 1.21, 47.47], [-12.02, 5.64, 47.47], [-14.25, 4.0, 47.47], [-18.03, 5.65, 46.35], [-10.69, 2.04, 46.1], [-15.59, 4.82, 44.98], [-10.69, 4.82, 44.98], [-16.7, 2.03, 44.98], [-14.47, 0.4, 44.99], [-10.69, 0.39, 43.87], [-13.14, 4.0, 43.61], [-18.03, 1.21, 42.5], [-13.14, 1.21, 42.5], [-16.92, 5.64, 42.5], [-9.35, 4.0, 42.5], [-13.13, 5.65, 41.38], [-15.58, 2.04, 41.13], [-10.69, 4.82, 40.01], [-15.59, 4.82, 40.01], [-11.8, 2.03, 40.01], [-9.57, 0.4, 40.02], [-15.59, 0.39, 38.9], [-18.04, 4.0, 38.64], [-13.14, 1.21, 37.53], [-18.04, 1.21, 37.53], [-12.02, 5.64, 37.53], [-14.25, 4.0, 37.53], [-18.05, 5.65, 36.42], [-10.64, 2.02, 36.17], [-15.63, 4.79, 35.04], [-10.69, 4.75, 35.01], [-16.7, 2.0, 34.99], [-14.48, 0.34, 35.13], [-10.42, 0.34, 33.96], [-13.21, 3.95, 33.72], [-18.21, 0.91, 32.85], [-12.86, 1.18, 32.92], [-16.88, 5.53, 32.51], [-9.4, 3.95, 32.42], [-13.15, 5.83, 31.65], [-3.4, 3.63, 53.61], [-8.14, 1.33, 52.02], [-3.3, 1.24, 52.08], [-7.18, 5.78, 52.47], [-19.1, 3.95, 52.56], [-3.27, 5.52, 51.55], [-5.68, 2.12, 50.99], [-0.84, 4.77, 50.06], [-5.8, 4.97, 50.01], [-1.95, 2.06, 49.8], [-19.41, 0.32, 49.91], [-5.79, 0.41, 48.77], [-8.22, 4.02, 48.6], [-3.34, 1.21, 47.47], [-8.24, 1.21, 47.47], [-2.22, 5.64, 47.47], [-4.46, 4.0, 47.47], [-8.24, 5.65, 46.35], [-0.89, 2.04, 46.1], [-5.79, 4.82, 44.98], [-0.89, 4.82, 44.98], [-6.91, 2.03, 44.98], [-4.67, 0.4, 44.99], [-0.89, 0.39, 43.87], [-3.34, 4.0, 43.61], [-8.24, 1.21, 42.5], [-3.34, 1.21, 42.5], [-7.12, 5.64, 42.5], [-19.15, 4.0, 42.5], [-3.34, 5.65, 41.38], [-5.79, 2.04, 41.13], [-0.89, 4.82, 40.01], [-5.79, 4.82, 40.01], [-2.01, 2.03, 40.01], [-19.37, 0.4, 40.02], [-5.79, 0.39, 38.9], [-8.24, 4.0, 38.64], [-3.34, 1.21, 37.53], [-8.24, 1.21, 37.53], [-2.22, 5.64, 37.53], [-4.46, 4.0, 37.53], [-8.25, 5.62, 36.38], [-0.92, 2.03, 36.19], [-5.75, 4.83, 35.07], [-0.95, 4.83, 35.09], [-6.89, 2.1, 35.1], [-4.74, 0.38, 35.09], [-1.14, 0.39, 33.96], [-3.38, 3.97, 33.66], [-7.95, 1.4, 32.6], [-3.79, 1.19, 32.58], [-7.26, 5.71, 31.96], [-19.18, 4.01, 32.74], [-3.2, 5.76, 31.54]], "relaxed_positions_A": [[-10.43, 5.13, 6.87], [-12.07, 4.7, 8.41], [-11.13, 0.25, 8.21], [-7.2, 6.45, 8.48], [-12.8, 2.62, 8.65], [-8.72, 4.12, 8.85], [-7.41, 1.13, 9.97], [-9.63, 1.68, 10.12], [-10.8, 5.59, 10.31], [-13.06, 6.05, 10.69], [-11.67, 3.19, 11.61], [-7.75, 4.44, 11.84], [-6.65, 0.83, 12.19], [-9.25, 6.86, 12.34], [-7.88, 2.47, 13.3], [-10.11, 1.98, 13.69], [-11.27, 5.24, 13.7], [-6.97, 4.75, 14.09], [-12.13, 0.38, 15.04], [-8.21, 6.39, 15.23], [-7.11, 2.78, 15.57], [-9.73, 3.99, 15.75], [-8.35, 1.14, 16.7], [-10.59, 1.63, 17.09], [-11.74, 5.59, 17.1], [-7.45, 6.08, 17.49], [-12.6, 3.23, 18.44], [-8.69, 4.44, 18.62], [-7.59, 0.83, 18.96], [-10.21, 6.84, 19.15], [-8.83, 2.47, 20.1], [-11.06, 1.98, 20.48], [-12.22, 5.24, 20.5], [-7.92, 4.75, 20.88], [-6.54, 0.38, 21.84], [-9.16, 6.39, 22.02], [-8.06, 2.78, 22.36], [-10.68, 3.99, 22.54], [-9.3, 1.14, 23.5], [-11.54, 1.63, 23.88], [-12.69, 5.59, 23.9], [-8.39, 6.08, 24.28], [-7.01, 3.24, 25.26], [-9.61, 4.42, 25.35], [-8.47, 0.79, 25.72], [-11.11, 6.82, 25.96], [-9.69, 2.41, 26.84], [-11.96, 2.0, 27.27], [-6.61, 5.28, 27.39], [-8.81, 4.72, 27.58], [-7.49, 0.4, 28.76], [-9.98, 6.29, 28.75], [-8.9, 2.8, 28.99], [-11.5, 4.0, 29.42], [-10.55, 1.15, 29.23], [-12.37, 1.57, 30.54], [-3.9, 5.13, 6.87], [-5.54, 4.7, 8.41], [-4.6, 0.25, 8.21], [-0.67, 6.45, 8.48], [-6.27, 2.62, 8.65], [-2.19, 4.12, 8.85], [-0.88, 1.13, 9.97], [-3.1, 1.68, 10.12], [-4.27, 5.59, 10.31], [-6.53, 6.05, 10.69], [-5.14, 3.19, 11.61], [-1.22, 4.44, 11.84], [-0.12, 0.83, 12.19], [-2.72, 6.86, 12.34], [-1.35, 2.47, 13.3], [-3.58, 1.98, 13.69], [-4.74, 5.24, 13.7], [-0.44, 4.75, 14.09], [-5.59, 0.38, 15.04], [-1.68, 6.39, 15.23], [-0.58, 2.78, 15.57], [-3.2, 3.99, 15.75], [-1.82, 1.14, 16.7], [-4.06, 1.63, 17.09], [-5.21, 5.59, 17.1], [-0.92, 6.08, 17.49], [-6.07, 3.23, 18.44], [-2.16, 4.44, 18.62], [-1.06, 0.83, 18.96], [-3.67, 6.84, 19.15], [-2.3, 2.47, 20.1], [-4.53, 1.98, 20.48], [-5.69, 5.24, 20.5], [-1.39, 4.75, 20.88], [-0.01, 0.38, 21.84], [-2.63, 6.39, 22.02], [-1.53, 2.78, 22.36], [-4.15, 3.99, 22.54], [-2.77, 1.14, 23.5], [-5.0, 1.63, 23.88], [-6.16, 5.59, 23.9], [-1.86, 6.08, 24.28], [-0.49, 3.27, 25.24], [-3.11, 4.46, 25.39], [-2.02, 0.86, 25.73], [-4.65, 6.86, 25.92], [-3.23, 2.48, 26.91], [-5.5, 2.01, 27.39], [-0.09, 5.26, 27.53], [-2.31, 4.71, 27.67], [-1.11, 0.52, 28.54], [-3.62, 6.37, 28.59], [-2.59, 2.87, 29.16], [-5.19, 4.09, 29.51], [-4.21, 1.2, 29.32], [-5.8, 1.66, 31.02], [-16.97, 5.13, 6.87], [-18.6, 4.7, 8.41], [-17.66, 0.25, 8.21], [-13.73, 6.45, 8.48], [-19.33, 2.62, 8.65], [-15.26, 4.12, 8.85], [-13.94, 1.13, 9.97], [-16.16, 1.68, 10.12], [-17.33, 5.59, 10.31], [-19.59, 6.05, 10.69], [-18.2, 3.19, 11.61], [-14.28, 4.44, 11.84], [-13.18, 0.83, 12.19], [-15.78, 6.86, 12.34], [-14.41, 2.47, 13.3], [-16.64, 1.98, 13.69], [-17.8, 5.24, 13.7], [-13.5, 4.75, 14.09], [-18.66, 0.38, 15.04], [-14.74, 6.39, 15.23], [-13.65, 2.78, 15.57], [-16.26, 3.99, 15.75], [-14.89, 1.14, 16.7], [-17.12, 1.63, 17.09], [-18.28, 5.59, 17.1], [-13.98, 6.08, 17.49], [-19.13, 3.23, 18.44], [-15.22, 4.44, 18.62], [-14.12, 0.83, 18.96], [-16.74, 6.84, 19.15], [-15.36, 2.47, 20.1], [-17.59, 1.98, 20.48], [-18.75, 5.24, 20.5], [-14.45, 4.75, 20.88], [-13.07, 0.38, 21.84], [-15.69, 6.39, 22.02], [-14.59, 2.78, 22.36], [-17.21, 3.99, 22.54], [-15.83, 1.14, 23.5], [-18.07, 1.63, 23.88], [-19.22, 5.59, 23.9], [-14.93, 6.08, 24.28], [-13.53, 3.25, 25.24], [-16.15, 4.42, 25.35], [-15.05, 0.83, 25.73], [-17.66, 6.8, 26.0], [-16.28, 2.44, 26.89], [-18.57, 2.03, 27.28], [-13.08, 5.26, 27.41], [-15.28, 4.66, 27.6], [-14.12, 0.46, 28.56], [-16.54, 6.2, 28.68], [-15.59, 2.83, 29.1], [-18.16, 3.91, 29.58], [-17.13, 1.08, 29.06], [-18.86, 1.2, 30.51], [-13.2, 3.61, 53.6], [-17.93, 1.31, 52.02], [-13.09, 1.22, 52.08], [-16.98, 5.76, 52.46], [-9.3, 3.93, 52.56], [-13.06, 5.5, 51.54], [-15.47, 2.09, 50.99], [-10.63, 4.75, 50.05], [-15.6, 4.95, 50.0], [-11.75, 2.04, 49.79], [-9.61, 0.3, 49.9], [-15.58, 0.39, 48.77], [-18.01, 4.0, 48.6], [-13.13, 1.19, 47.46], [-18.04, 1.19, 47.47], [-12.02, 5.62, 47.46], [-14.25, 3.98, 47.47], [-18.03, 5.63, 46.35], [-10.68, 2.01, 46.09], [-15.58, 4.8, 44.98], [-10.69, 4.8, 44.98], [-16.7, 2.0, 44.98], [-14.47, 0.38, 44.98], [-10.69, 0.37, 43.87], [-13.14, 3.98, 43.6], [-18.03, 1.19, 42.49], [-13.14, 1.19, 42.5], [-16.91, 5.62, 42.49], [-9.35, 3.98, 42.5], [-13.13, 5.63, 41.38], [-15.58, 2.01, 41.12], [-10.68, 4.8, 40.01], [-15.59, 4.8, 40.01], [-11.8, 2.0, 40.01], [-9.57, 0.38, 40.01], [-15.59, 0.37, 38.9], [-18.04, 3.98, 38.63], [-13.13, 1.19, 37.52], [-18.04, 1.19, 37.53], [-12.02, 5.62, 37.52], [-14.25, 3.98, 37.53], [-18.04, 5.62, 36.41], [-10.64, 2.0, 36.14], [-15.62, 4.77, 35.0], [-10.67, 4.75, 34.96], [-16.7, 1.97, 34.97], [-14.47, 0.33, 35.1], [-10.42, 0.34, 33.92], [-13.18, 3.92, 33.67], [-18.2, 0.88, 32.79], [-12.88, 1.12, 32.84], [-16.85, 5.51, 32.47], [-9.4, 3.98, 32.33], [-13.17, 5.75, 31.6], [-3.4, 3.61, 53.6], [-8.14, 1.31, 52.02], [-3.29, 1.22, 52.08], [-7.18, 5.76, 52.46], [-19.1, 3.93, 52.56], [-3.26, 5.5, 51.54], [-5.67, 2.09, 50.99], [-0.84, 4.75, 50.05], [-5.8, 4.95, 50.0], [-1.95, 2.04, 49.79], [-19.4, 0.3, 49.9], [-5.79, 0.39, 48.77], [-8.22, 4.0, 48.6], [-3.34, 1.19, 47.46], [-8.24, 1.19, 47.47], [-2.22, 5.62, 47.46], [-4.45, 3.98, 47.47], [-8.23, 5.63, 46.35], [-0.89, 2.01, 46.09], [-5.79, 4.8, 44.98], [-0.89, 4.8, 44.98], [-6.9, 2.0, 44.98], [-4.67, 0.38, 44.98], [-0.89, 0.37, 43.87], [-3.34, 3.98, 43.6], [-8.24, 1.19, 42.49], [-3.34, 1.19, 42.5], [-7.12, 5.62, 42.49], [-19.15, 3.98, 42.5], [-3.34, 5.63, 41.38], [-5.78, 2.01, 41.12], [-0.89, 4.8, 40.01], [-5.79, 4.8, 40.01], [-2.0, 2.0, 40.01], [-19.37, 0.38, 40.01], [-5.79, 0.37, 38.9], [-8.24, 3.98, 38.63], [-3.34, 1.19, 37.52], [-8.24, 1.19, 37.53], [-2.22, 5.62, 37.52], [-4.45, 3.98, 37.53], [-8.25, 5.6, 36.38], [-0.91, 2.01, 36.17], [-5.75, 4.81, 35.08], [-0.96, 4.81, 35.06], [-6.91, 2.07, 35.08], [-4.75, 0.35, 35.08], [-1.14, 0.38, 33.94], [-3.41, 3.94, 33.67], [-7.94, 1.43, 32.53], [-3.82, 1.16, 32.54], [-7.28, 5.75, 31.8], [-19.18, 4.04, 32.67], [-3.23, 5.69, 31.51]], "largest_force_eV_per_A": 0.035}, "notes_on_the_results": {"warnings": ["PrCuS₂'s bare levels, and so the dipole, are those of its partly filled plane, and may be far from a real surface's. So may the line-up, where the crystals hardly bond.", "MgTe₂'s bare levels, and so the dipole, are those of its partly filled plane, and may be far from a real surface's. So may the line-up, where the crystals hardly bond.", "The joined cell has rearranged, moving an atom of Cu in PrCuS₂ by 1.3 Å, and another search could end elsewhere."]}, "run_times": ["structure search with the learned potential PET-MAD and D3 (276 atoms): 445 s on 16 vCPUs (AMD EPYC).", "r²SCAN+rVV10 potentials and edges of a bulk crystal in our DFT code, 2 runs (12 to 16 atoms): 6 to 13 s each on 16 vCPUs (AMD EPYC).", "HSE06 band edges of a bulk crystal in our DFT code (16 atoms): 38 s on 16 vCPUs (Intel Xeon).", "HSE06 band edges of a bulk crystal in our DFT code (12 atoms): 18 s on 16 vCPUs (AMD EPYC).", "r²SCAN+rVV10 relaxation of a slab in our DFT code, 3 runs (108 to 276 atoms): 219 to 2,620 s each on 16 vCPUs (Intel Xeon).", "r²SCAN+rVV10 single point of a slab in our DFT code (276 atoms): 587 s on 60 vCPUs (Intel Xeon).", "r²SCAN+rVV10 single point of a slab in our DFT code, 2 runs (108 to 168 atoms): 187 to 358 s each on 16 vCPUs (Intel Xeon)."]}